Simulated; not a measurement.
{"formula": "SeS", "space_group": "P1", "property": "Bader charges", "method": {"name": "r²SCAN+rVV10, with Bader's analysis of the density", "program": "our DFT code", "known_error": "In our tests on over 100 crystals, our DFT code's and VASP's mean charges of an element differed by 0.01 e in the median, and by about 0.3 e at most, in perchlorates, where our DFT code's match a calculation with all the electrons."}, "notes": ["Sites are numbered by element in the order of the structure's list, and are given only where an element's atoms differ by 0.05 e or more.", "A Bader charge is not an oxidation state: in a salt it's usually smaller, and in an alloy it also counts how the atoms share the space.", "Our own script averages the atoms' charges, and gives any maximum of the density on a bond between two like atoms of a non-metal or metalloid to those atoms.", "The remaining notes are on the crystal's structure and ground state.", "The gap in r²SCAN+rVV10 is typically 20 to 30% too narrow, by our tests."], "values": {"mean_charges_e": {"Se": 0.16, "S": -0.16}, "charges_of_unlike_sites_e": {"Se1": 0.12, "Se2": 0.25, "Se3": 0.13, "S1": -0.12, "S2": -0.25, "S3": -0.12}, "mean_basin_volumes_Å3": {"Se": 27.0, "S": 24.4}}, "structure": {"cell": {"a": 4.273, "b": 4.34, "c": 9.434, "alpha": 89.98, "beta": 90.27, "gamma": 118.15}, "sites": [["Se", "1a", 0, 0, 0], ["Se", "1a", 0.0042, 0.0058, 0.5108], ["Se", "1a", 0.7728, 0.2282, 0.1783], ["S", "1a", 0.5772, 0.8123, 0.8314], ["S", "1a", 0.5829, 0.811, 0.3437], ["S", "1a", 0.7697, 0.1977, 0.6795]], "relaxed_in": "r²SCAN+rVV10", "starting_structure": "a guess, made by putting other elements into another crystal's structure, and relaxing or resizing it with learned potentials"}, "ground_state": {"method": "r²SCAN+rVV10", "program": "our DFT code", "energy_above_hull_meV_per_atom": 42, "magnetic_order": "none"}, "run_times": {"this_property": ["Our DFT code, r²SCAN+rVV10 single point with Bader charges (6 atoms, 252 k-points): 11 s on 16 vCPUs (AMD EPYC)."]}}